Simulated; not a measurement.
{"formula": "Ca11AlP9", "space_group": "Iba2", "property": "band gap", "method": {"name": "HSE06, without phonons or spin–orbit coupling, but for the values that name the coupling", "program": "dft", "known_error": "In our tests on 150 semiconductors to which it gave 1 to 4 eV, HSE06 missed the measured gap by 0.3 eV on average, and was up to about 1 eV too narrow in ionic ones."}, "notes": ["HSE06's band edges were sought on its k-mesh, at points where the ground state's bands lie at or near their edges, and where its own levels pointed to a narrower gap. So a place that symmetry doesn't fix is usually taken from those bands, and is only rough.", "Coordinates of k are in the reciprocal axes of the conventional cell."], "structure": {"cell": {"a": 10.83, "b": 11.634, "c": 15.239}, "sites": [["Ca", "4a", 0, 0, 0], ["Ca", "8c", 0.0794, 0.277, 0.0242], ["Ca", "8c", 0.0947, 0.2752, 0.3395], ["Ca", "8c", 0.1559, 0.1815, 0.6798], ["Ca", "8c", 0.182, 0.4479, 0.5543], ["Ca", "8c", 0.1851, 0.4472, 0.8118], ["Al", "4a", 0, 0, 0.2805], ["P", "4b", 0, 0.5, 0.4314], ["P", "8c", 0.0298, 0.4072, 0.1844], ["P", "8c", 0.1283, 0.1133, 0.1818], ["P", "8c", 0.1353, 0.1307, 0.8633], ["P", "8c", 0.1716, 0.1791, 0.5011]], "relaxed_in": "r²SCAN", "starting_structure": "a guess, made by putting other elements into another crystal's structure, and relaxing or resizing it with learned potentials"}, "values": {"band_gap_eV": 2.2, "gap_type": "indirect", "valence_top_at": "Γ", "conduction_bottom_at": "near k = (0, 0.57, 0)", "least_direct_gap_eV": 2.38, "least_direct_gap_at": "zone-boundary point k = (0.5, 0.5, 0)", "band_gap_with_spin_orbit_eV": 2.19}, "ground_state": {"method": "r²SCAN", "program": "dft", "energy_above_hull_meV_per_atom": 0, "band_gap_eV": 1.8, "magnetic_order": "none"}, "notes_on_the_results": {"notes": ["The gap with spin–orbit coupling is HSE06's, less the 0.01 eV that the coupling takes from the gap in r²SCAN on this structure."]}, "run_times": {"this_property": ["HSE06 single point with band energies (42 atoms, 2×2×2 k-mesh, bands at 2 k-points): 19 s on 32 vCPUs (AMD EPYC).", "r²SCAN+SOC single point with band energies (42 atoms, 16 k-points, with a search for the band edges over many further k-points): 4.9 min on 16 vCPUs (Intel Xeon).", "Together these used 89 vCPU-minutes.", "Of these, the runs added for a study of the band edges with spin–orbit coupling (methods run: r²SCAN+SOC) used 79 vCPU-minutes.", "A calculation may also rest on runs that weren't added for it."]}}